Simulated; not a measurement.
{"series": "Wet etching by HF₂⁻ with NH₄⁺, with 3 further water molecules: Si(GeH₃)–GeH₃, with H or OH on the centre", "what_changes": "the number of OH groups on the centre", "about": "These values are gathered from the members' own records, and the series may have further members that aren't given here. A pair of members is compared in the methods that have both. The methods disagree on it if two put it in opposite orders, each by more than any stated margin, and it's otherwise too close to tell if one is within that margin. Signs are counted likewise. A percentage is null where the mean size is within the margin. Agreement between methods doesn't show that they're right.", "quantities": [{"quantity": "the free-energy barrier at 25 °C, in kJ/mol, as the largest rise from the separate reactants, their complex or an intermediate", "methods_and_checks": ["Each cluster is a free molecule, whose name gives the bond that breaks after a dash, or as atoms 1 and 2 of its SMILES, and one step's rate isn't a film's etch rate. The functionals' values are def2-TZVPD single points by PySCF 2.15.1, in SMD water unless another continuum is named, on B3LYP-D4's structures, which a learned potential proposed, and with B3LYP-D4's vibrations. Any CCSD(T) is Psi4 1.11's DLPNO, with MP2's correction to the basis limit and ωB97M-V's solvation. The separate reactants are the cluster alone, and the etchant with its waters, each at 1 mol/L but for water, which is pure. Every method's barrier is along the path whose top is the lowest found by ωB97M-V, though it may start from a minimum beside that path, and every method's highest free energy is on that same path, which needn't be the lowest by the other methods. These calculations missed their check against measurements. ωB97M-V's barriers are 13 kJ/mol (17%) off on average for molecules in water, and order 49 of 53 clearly different pairs rightly, but its differences are about as far off as the measured ones are large. Against films' etch rates it's 27 kJ/mol (30%) off for Si, Ge and their compounds, and 44 (54%) too low for metals' oxides. It orders only 24 of 35 clear pairs of films rightly, and wrongly makes nitride faster than silica in dilute HF, and Ge slower than Si in H₂O₂.", "The etchant's parts start together, and the cost of bringing them together from a dilute bath is left out."], "members": [{"member": "SiH₂(GeH₃)–GeH₃", "note": "Associative. Its zero leaves out the coming together of HF₂⁻ and NH₄⁺ from a dilute bath, whose free energy is +11 kJ/mol by ωB97M-V at 1 mol/L, from three waters round each. Its record lists a doubt.", "ωB97M-V": 85.8, "PBE0-D3(BJ)": 94.0, "r²SCAN-D4": 86.7, "LC-ωPBE-D3(BJ)": 107.0, "ωB97M-V in C-PCM": 93.0}, {"member": "SiH(GeH₃)(OH)–GeH₃", "note": "Associative. Its zero leaves out the coming together of HF₂⁻ and NH₄⁺ from a dilute bath, whose free energy is +11 kJ/mol by ωB97M-V at 1 mol/L, from three waters round each.", "ωB97M-V": 56.7, "PBE0-D3(BJ)": 59.2, "r²SCAN-D4": 52.5, "LC-ωPBE-D3(BJ)": 74.0, "ωB97M-V in C-PCM": 67.4}, {"member": "Si(GeH₃)(OH)₂–GeH₃", "note": "Associative. Its zero leaves out the coming together of HF₂⁻ and NH₄⁺ from a dilute bath, whose free energy is +11 kJ/mol by ωB97M-V at 1 mol/L, from three waters round each.", "ωB97M-V": 42.3, "PBE0-D3(BJ)": 45.5, "r²SCAN-D4": 40.1, "LC-ωPBE-D3(BJ)": 60.9, "ωB97M-V in C-PCM": 48.7}], "agreement": {"margin": 4.0, "all methods": {"on_each_member's_sign": {"agree": 3, "disagree": 0}, "on_each_pair's_order": {"agree": 3, "disagree": 0}}, "PBE0-D3(BJ) against ωB97M-V": {"on_each_member's_sign": {"agree": 3, "disagree": 0}, "on_each_pair's_order": {"agree": 3, "disagree": 0}, "mean_difference": 4.63, "mean_absolute_difference_as_percent_of_the_mean_size": 7.5, "mean_absolute_difference_in_changes_between_members_as_percent_of_their_mean_size": 13.1}, "r²SCAN-D4 against ωB97M-V": {"on_each_member's_sign": {"agree": 3, "disagree": 0}, "on_each_pair's_order": {"agree": 3, "disagree": 0}, "mean_difference": -1.83, "mean_absolute_difference_as_percent_of_the_mean_size": 4.0, "mean_absolute_difference_in_changes_between_members_as_percent_of_their_mean_size": 11.7}, "LC-ωPBE-D3(BJ) against ωB97M-V": {"on_each_member's_sign": {"agree": 3, "disagree": 0}, "on_each_pair's_order": {"agree": 3, "disagree": 0}, "mean_difference": 19.0, "mean_absolute_difference_as_percent_of_the_mean_size": 30.9, "mean_absolute_difference_in_changes_between_members_as_percent_of_their_mean_size": 9.0}, "ωB97M-V in C-PCM against ωB97M-V": {"on_each_member's_sign": {"agree": 3, "disagree": 0}, "on_each_pair's_order": {"agree": 3, "disagree": 0}, "mean_difference": 8.1, "mean_absolute_difference_as_percent_of_the_mean_size": 13.1, "mean_absolute_difference_in_changes_between_members_as_percent_of_their_mean_size": 9.9}}}, {"quantity": "the path's highest free energy above the separate reactants at 25 °C, in kJ/mol", "methods_and_checks": ["Each cluster is a free molecule, whose name gives the bond that breaks after a dash, or as atoms 1 and 2 of its SMILES, and one step's rate isn't a film's etch rate. The functionals' values are def2-TZVPD single points by PySCF 2.15.1, in SMD water unless another continuum is named, on B3LYP-D4's structures, which a learned potential proposed, and with B3LYP-D4's vibrations. Any CCSD(T) is Psi4 1.11's DLPNO, with MP2's correction to the basis limit and ωB97M-V's solvation. The separate reactants are the cluster alone, and the etchant with its waters, each at 1 mol/L but for water, which is pure. Every method's barrier is along the path whose top is the lowest found by ωB97M-V, though it may start from a minimum beside that path, and every method's highest free energy is on that same path, which needn't be the lowest by the other methods. These calculations missed their check against measurements. ωB97M-V's barriers are 13 kJ/mol (17%) off on average for molecules in water, and order 49 of 53 clearly different pairs rightly, but its differences are about as far off as the measured ones are large. Against films' etch rates it's 27 kJ/mol (30%) off for Si, Ge and their compounds, and 44 (54%) too low for metals' oxides. It orders only 24 of 35 clear pairs of films rightly, and wrongly makes nitride faster than silica in dilute HF, and Ge slower than Si in H₂O₂.", "The etchant's parts start together, and the cost of bringing them together from a dilute bath is left out."], "members": [{"member": "SiH₂(GeH₃)–GeH₃", "ωB97M-V": 85.8, "PBE0-D3(BJ)": 94.0, "r²SCAN-D4": 86.7, "LC-ωPBE-D3(BJ)": 107.0, "ωB97M-V in C-PCM": 93.0}, {"member": "SiH(GeH₃)(OH)–GeH₃", "ωB97M-V": 56.7, "PBE0-D3(BJ)": 59.2, "r²SCAN-D4": 52.5, "LC-ωPBE-D3(BJ)": 74.0, "ωB97M-V in C-PCM": 67.4}, {"member": "Si(GeH₃)(OH)₂–GeH₃", "ωB97M-V": 42.3, "PBE0-D3(BJ)": 45.5, "r²SCAN-D4": 40.1, "LC-ωPBE-D3(BJ)": 60.9, "ωB97M-V in C-PCM": 48.7}], "agreement": {"margin": 4.0, "all methods": {"on_each_member's_sign": {"agree": 3, "disagree": 0}, "on_each_pair's_order": {"agree": 3, "disagree": 0}}, "PBE0-D3(BJ) against ωB97M-V": {"on_each_member's_sign": {"agree": 3, "disagree": 0}, "on_each_pair's_order": {"agree": 3, "disagree": 0}, "mean_difference": 4.63, "mean_absolute_difference_as_percent_of_the_mean_size": 7.5, "mean_absolute_difference_in_changes_between_members_as_percent_of_their_mean_size": 13.1}, "r²SCAN-D4 against ωB97M-V": {"on_each_member's_sign": {"agree": 3, "disagree": 0}, "on_each_pair's_order": {"agree": 3, "disagree": 0}, "mean_difference": -1.83, "mean_absolute_difference_as_percent_of_the_mean_size": 4.0, "mean_absolute_difference_in_changes_between_members_as_percent_of_their_mean_size": 11.7}, "LC-ωPBE-D3(BJ) against ωB97M-V": {"on_each_member's_sign": {"agree": 3, "disagree": 0}, "on_each_pair's_order": {"agree": 3, "disagree": 0}, "mean_difference": 19.0, "mean_absolute_difference_as_percent_of_the_mean_size": 30.9, "mean_absolute_difference_in_changes_between_members_as_percent_of_their_mean_size": 9.0}, "ωB97M-V in C-PCM against ωB97M-V": {"on_each_member's_sign": {"agree": 3, "disagree": 0}, "on_each_pair's_order": {"agree": 3, "disagree": 0}, "mean_difference": 8.1, "mean_absolute_difference_as_percent_of_the_mean_size": 13.1, "mean_absolute_difference_in_changes_between_members_as_percent_of_their_mean_size": 9.9}}}]}